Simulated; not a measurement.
{"formula": "Ba2Pt8Ge", "space_group": "Amm2", "property": "plasma frequency and Fermi velocity", "method": {"name": "r²SCAN", "program": "The DFT code and BoltzTraP2 26.3.1", "known_error": "In our tests on 28 metals, its plasma frequencies missed the measured ones by 13% in the median and were mostly too high, most of all in the magnets Fe and FeSn, at 1.7 and 2.6 times the measured."}, "notes": ["BoltzTraP2 interpolated the bands from 1130 irreducible k-points. The sums over the Fermi surface are at 300 K, without spin–orbit coupling. The plasma frequency is Drude's, unscreened. All electrons are taken to have one mean free path λ, which isn't calculated. Correlations that make electrons heavier are left out."], "structure": {"cell": {"a": 4.236, "b": 18.328, "c": 5.621}, "sites": [["Ba", "4d", 0, 0.1219, 0], ["Pt", "2a", 0, 0, 0.4955], ["Pt", "2b", 0.5, 0, 0.1563], ["Pt", "4d", 0, 0.2014, 0.4984], ["Pt", "4e", 0.5, 0.1128, 0.497], ["Pt", "4e", 0.5, 0.2495, 0.7473], ["Ge", "2b", 0.5, 0, 0.729]], "relaxed_in": "r²SCAN", "starting_structure": "a guess, made by putting other elements into another crystal's structure, and relaxing or resizing it with learned potentials"}, "values": {"plasma_frequency_eV": 2.99, "rms_fermi_velocity_1e5_m_per_s": 3.78, "resistivity_times_mean_free_path_1e-16_ohm_m2": 22.7, "lowest_plasma_frequency_eV": 2.67, "highest_plasma_frequency_eV": 3.47, "resistivity_times_mean_free_path_along_best_axis_1e-16_ohm_m2": 18.3, "resistivity_times_mean_free_path_along_worst_axis_1e-16_ohm_m2": 26.5}, "ground_state": {"method": "r²SCAN", "program": "dft", "energy_above_hull_meV_per_atom": 0, "magnetic_order": "none"}, "notes_on_the_results": {"notes": ["The plasma frequency is 3.47 eV along a, 2.76 along b and 2.67 along c, with a root mean square of 2.99. On their own k-mesh, these sums have 0.47 states per eV and atom at the Fermi level.", "The resistivity times λ is 18.3 × 10⁻¹⁶ Ω m² along a, 25.2 along c and 26.5 along b, with a harmonic mean of 22.7."]}, "run_times": {"this_property": ["r²SCAN single point with band energies, 8 runs (11 atoms, 240 k-points): from 18 s (bands at 70 k-points) to 48 s (bands at 565 k-points) on 16 vCPUs (AMD EPYC), summing to 4.9 min.", "BoltzTraP2, band interpolation and Boltzmann transport, 4 runs (11 atoms, 6 bands): from 3 s (70 irreducible k-points) to 7 s (1,130 irreducible k-points) on 4 vCPUs (AMD EPYC), summing to 18 s.", "Together these used 79 vCPU-minutes."]}}